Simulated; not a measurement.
{"formula": "MgGa2As2", "space_group": "P2/m", "property": "plasma frequency and Fermi velocity", "method": {"name": "r²SCAN", "program": "The DFT code and BoltzTraP2 26.3.1", "known_error": "In our tests on 28 metals, its plasma frequencies missed the measured ones by 13% in the median and were mostly too high, most of all in the magnets Fe and FeSn, at 1.7 and 2.6 times the measured."}, "notes": ["BoltzTraP2 interpolated the bands from 364 irreducible k-points. The sums over the Fermi surface are at 300 K, without spin–orbit coupling. The plasma frequency is Drude's, unscreened. All electrons are taken to have one mean free path λ, which isn't calculated. Correlations that make electrons heavier are left out."], "caution": "Some of these results are doubtful; see the notes after them.", "values": {"plasma_frequency_eV": 0.85, "rms_fermi_velocity_1e5_m_per_s": 3.12, "resistivity_times_mean_free_path_1e-16_ohm_m2": 288, "lowest_plasma_frequency_eV": 0.75, "highest_plasma_frequency_eV": 0.98, "resistivity_times_mean_free_path_along_best_axis_1e-16_ohm_m2": 220, "resistivity_times_mean_free_path_along_worst_axis_1e-16_ohm_m2": 346}, "structure": {"cell": {"a": 9.126, "b": 3.876, "c": 11.912, "beta": 95.39}, "sites": [["Mg", "1a", 0, 0, 0], ["Mg", "1g", 0.5, 0, 0.5], ["Mg", "2n", 0.2015, 0.5, 0.2781], ["Ga", "2m", 0.1128, 0, 0.561], ["Ga", "2m", 0.394, 0, 0.0565], ["Ga", "2n", 0.1852, 0.5, 0.8236], ["Ga", "2n", 0.3982, 0.5, 0.7154], ["As", "2m", 0.0253, 0, 0.756], ["As", "2m", 0.4295, 0, 0.2668], ["As", "2n", 0.2199, 0.5, 0.0334], ["As", "2n", 0.2715, 0.5, 0.5163]], "relaxed_in": "r²SCAN", "starting_structure": "a guess, made by putting other elements into another crystal's structure, and relaxing or resizing it with learned potentials"}, "ground_state": {"method": "r²SCAN", "program": "dft", "energy_above_hull_meV_per_atom": 105, "magnetic_order": "none"}, "notes_on_the_results": {"notes": ["The plasma frequency is 0.98 eV at 8° from the normal to the ab plane, 0.80 at 8° from a and 0.75 along b, with a root mean square of 0.85. On their own k-mesh, these sums have 0.059 states per eV and atom at the Fermi level.", "The resistivity times λ is 220 × 10⁻¹⁶ Ω m² at 18° from the normal to the ab plane, 337 along b and 346 at 18° from a, with a harmonic mean of 288.", "In this method it has few carriers, whose number rests on a slight overlap of the bands, so these figures are only rough.", "The remaining notes are on the crystal's structure and ground state.", "Another structure of this formula, one built by analogy with a form of CaGa₂As₂, in space group R-3m, lies 24 meV per atom below the crystal."]}, "run_times": {"this_property": ["r²SCAN single point with band energies, 5 runs (20 atoms, 120 k-points): from 35 s (bands at 52 k-points) to 77 s (bands at 364 k-points) on 16 vCPUs (Intel Xeon), summing to 4.6 min.", "BoltzTraP2, band interpolation and Boltzmann transport, 3 runs (20 atoms, 6 bands): from 3 s (52 irreducible k-points) to 3 s (364 irreducible k-points) on 4 vCPUs, summing to 9 s.", "Together these used 74 vCPU-minutes."]}}